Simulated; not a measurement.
{"series": "Ordered monolayers: R = undec-10-enyl; bare rutile SnO₂(110); 3.11 molecules per nm²", "what_changes": "the head", "about": "These values are gathered from the members' own records, and the series may have further members that aren't given here. A pair of members is compared in the methods that have both. The methods disagree on it if two put it in opposite orders, each by more than any stated margin, and it's otherwise too close to tell if one is within that margin. Signs are counted likewise. A percentage is null where the mean size is within the margin. Agreement between methods doesn't show that they're right.", "quantities": [{"quantity": "the energy of the equation, per molecule, in eV", "methods_and_checks": ["Plane-wave PAW DFT in VASP 6.6.1, at 0 K with no vibrations. rev-vdW-DF2 relaxed the structures, and r²SCAN+rVV10, optB88-vdW and BEEF-vdW are single points on those. These calculations missed our marks against measured monolayers, as their changes of work function are off by 69 to 87%, mostly too negative, and their energies are unchecked. A second, harder search of 55 random layers found a packing over 0.1 eV lower for 3 of them, by up to 0.3 eV (16%). It moved their changes of work function, which depend strongly on the packing, by about 0.14 eV (12%) on average, and by up to 1.6 eV."], "members": [{"member": "R–COOH → RCOO* + H*", "rev-vdW-DF2": -3.07, "r²SCAN+rVV10": -3.39, "optB88-vdW": -3.52, "BEEF-vdW": -2.74}, {"member": "R–PO(OH)₂ → RPO₃H* + H*", "note": "A proton has passed between the cell's heads, which hold 0 and 2 acidic H, so the equation gives only their average form.", "rev-vdW-DF2": -4.06, "r²SCAN+rVV10": -4.51, "optB88-vdW": -4.55, "BEEF-vdW": -3.4}, {"member": "R–SH → RS* + H*", "rev-vdW-DF2": -2.61, "r²SCAN+rVV10": -2.85, "optB88-vdW": -3.01, "BEEF-vdW": -2.11}], "agreement": {"margin": 0.1, "all methods": {"on_each_member's_sign": {"agree": 3, "disagree": 0}, "on_each_pair's_order": {"agree": 3, "disagree": 0}}, "r²SCAN+rVV10 against rev-vdW-DF2": {"on_each_member's_sign": {"agree": 3, "disagree": 0}, "on_each_pair's_order": {"agree": 3, "disagree": 0}, "mean_difference": -0.337, "mean_absolute_difference_as_percent_of_the_mean_size": 10.4, "mean_absolute_difference_in_changes_between_members_as_percent_of_their_mean_size": 14.5}, "optB88-vdW against rev-vdW-DF2": {"on_each_member's_sign": {"agree": 3, "disagree": 0}, "on_each_pair's_order": {"agree": 3, "disagree": 0}, "mean_difference": -0.447, "mean_absolute_difference_as_percent_of_the_mean_size": 13.8, "mean_absolute_difference_in_changes_between_members_as_percent_of_their_mean_size": 6.2}, "BEEF-vdW against rev-vdW-DF2": {"on_each_member's_sign": {"agree": 3, "disagree": 0}, "on_each_pair's_order": {"agree": 3, "disagree": 0}, "mean_difference": 0.497, "mean_absolute_difference_as_percent_of_the_mean_size": 15.3, "mean_absolute_difference_in_changes_between_members_as_percent_of_their_mean_size": 22.8}}}, {"quantity": "the change of work function, in eV", "methods_and_checks": ["Plane-wave PAW DFT in VASP 6.6.1, at 0 K with no vibrations. rev-vdW-DF2 relaxed the structures, and r²SCAN+rVV10, optB88-vdW and BEEF-vdW are single points on those. These calculations missed our marks against measured monolayers, as their changes of work function are off by 69 to 87%, mostly too negative, and their energies are unchecked. A second, harder search of 55 random layers found a packing over 0.1 eV lower for 3 of them, by up to 0.3 eV (16%). It moved their changes of work function, which depend strongly on the packing, by about 0.14 eV (12%) on average, and by up to 1.6 eV."], "members": [{"member": "R–COOH → RCOO* + H*", "rev-vdW-DF2": -1.67, "r²SCAN+rVV10": -1.71, "optB88-vdW": -1.67, "BEEF-vdW": -1.59}, {"member": "R–PO(OH)₂ → RPO₃H* + H*", "note": "A proton has passed between the cell's heads, which hold 0 and 2 acidic H, so the equation gives only their average form.", "rev-vdW-DF2": -1.18, "r²SCAN+rVV10": -1.21, "optB88-vdW": -1.18, "BEEF-vdW": -1.12}, {"member": "R–SH → RS* + H*", "rev-vdW-DF2": -1.21, "r²SCAN+rVV10": -1.2, "optB88-vdW": -1.21, "BEEF-vdW": -1.14}], "agreement": {"margin": 0.3, "all methods": {"on_each_member's_sign": {"agree": 3, "disagree": 0}, "on_each_pair's_order": {"agree": 2, "disagree": 0, "too_close_to_tell": 1}}, "r²SCAN+rVV10 against rev-vdW-DF2": {"on_each_member's_sign": {"agree": 3, "disagree": 0}, "on_each_pair's_order": {"agree": 2, "disagree": 0, "too_close_to_tell": 1}, "mean_difference": -0.02, "mean_absolute_difference_as_percent_of_the_mean_size": 2.0, "mean_absolute_difference_in_changes_between_members_as_percent_of_their_mean_size": 10.2}, "optB88-vdW against rev-vdW-DF2": {"on_each_member's_sign": {"agree": 3, "disagree": 0}, "on_each_pair's_order": {"agree": 2, "disagree": 0, "too_close_to_tell": 1}, "mean_difference": 0.0, "mean_absolute_difference_as_percent_of_the_mean_size": 0.0, "mean_absolute_difference_in_changes_between_members_as_percent_of_their_mean_size": 0.0}, "BEEF-vdW against rev-vdW-DF2": {"on_each_member's_sign": {"agree": 3, "disagree": 0}, "on_each_pair's_order": {"agree": 2, "disagree": 0, "too_close_to_tell": 1}, "mean_difference": 0.07, "mean_absolute_difference_as_percent_of_the_mean_size": 5.2, "mean_absolute_difference_in_changes_between_members_as_percent_of_their_mean_size": 4.1}}}]}